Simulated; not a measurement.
{"series": "Competing phases: perovskite CaTiO₃ with 1 Na for Ca in 8 formula units, made neutral, with its cations in a quasi-random order, stress-free", "what_changes": "what makes it neutral", "about": "These values are gathered from the members' own records, and the series may have further members that aren't given here. A pair of members is compared in the methods that have both. The methods disagree on it if two put it in opposite orders, each by more than any stated margin, and it's otherwise too close to tell if one is within that margin. Signs are counted likewise. A percentage is null where the mean size is within the margin. Agreement between methods doesn't show that they're right.", "quantities": [{"quantity": "its energy over the compounds into which it could split, in meV per formula unit", "methods_and_checks": ["DFT in VASP at 0 K, in small ordered cells, from structures that the learned potential PET-MAD proposed. Each functional has its own relaxations, but for HSE06, which is on the r²SCAN+rVV10 structures. For such cells it has no check against measurements. A doped cell is one arrangement in one shape of cell, either of which can decide the sign of a change."], "members": [{"member": "1 Nb for Ti", "r²SCAN+rVV10": 24.1, "PBEsol": 21.6, "LDA": 22.8, "HSE06": 20.8}, {"member": "1 Ta for Ti", "r²SCAN+rVV10": 26.7, "PBEsol": 24.9, "LDA": 28.5, "HSE06": 21.0}], "agreement": {"margin": 1.5, "all methods": {"on_each_member's_sign": {"agree": 2, "disagree": 0}, "on_each_pair's_order": {"agree": 0, "disagree": 0, "too_close_to_tell": 1}}, "PBEsol against r²SCAN+rVV10": {"on_each_member's_sign": {"agree": 2, "disagree": 0}, "on_each_pair's_order": {"agree": 1, "disagree": 0}, "mean_difference": -2.15, "mean_absolute_difference_as_percent_of_the_mean_size": 8.5, "mean_absolute_difference_in_changes_between_members_as_percent_of_their_mean_size": 26.9}, "LDA against r²SCAN+rVV10": {"on_each_member's_sign": {"agree": 2, "disagree": 0}, "on_each_pair's_order": {"agree": 1, "disagree": 0}, "mean_difference": 0.25, "mean_absolute_difference_as_percent_of_the_mean_size": 6.1, "mean_absolute_difference_in_changes_between_members_as_percent_of_their_mean_size": 119.2}, "HSE06 against r²SCAN+rVV10": {"on_each_member's_sign": {"agree": 2, "disagree": 0}, "on_each_pair's_order": {"agree": 0, "disagree": 0, "too_close_to_tell": 1}, "mean_difference": -4.5, "mean_absolute_difference_as_percent_of_the_mean_size": 17.7, "mean_absolute_difference_in_changes_between_members_as_percent_of_their_mean_size": 92.3}}}]}